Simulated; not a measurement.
{"formula": "Y10NiSi5", "space_group": "Fmm2", "property": "plasma frequency and Fermi velocity", "method": {"name": "r²SCAN", "program": "The DFT code and BoltzTraP2 26.3.1", "known_error": "In our tests on 28 metals, its plasma frequencies missed the measured ones by 13% in the median and were mostly too high, most of all in the magnets Fe and FeSn, at 1.7 and 2.6 times the measured."}, "notes": ["BoltzTraP2 interpolated the bands from 704 irreducible k-points. The sums over the Fermi surface are at 300 K, without spin–orbit coupling. The plasma frequency is Drude's, unscreened. All electrons are taken to have one mean free path λ, which isn't calculated. Correlations that make electrons heavier are left out.", "These are the figures of the magnetic order that is given, and can change much with that order."], "caution": "The crystal's structure or ground state is in some doubt; see the notes after the results.", "structure": {"cell": {"a": 10.375, "b": 13.903, "c": 10.689}, "sites": [["Y", "8c", 0, 0.1489, 0], ["Y", "8c", 0, 0.1445, 0.3392], ["Y", "8d", 0.2317, 0, 0.9079], ["Y", "16e", 0.1685, 0.1454, 0.6625], ["Ni", "4a", 0, 0, 0.7726], ["Si", "4a", 0, 0, 0.5423], ["Si", "8b", 0.25, 0.25, 0.4153], ["Si", "8d", 0.1208, 0, 0.1675]], "relaxed_in": "r²SCAN", "starting_structure": "a guess, made by putting other elements into another crystal's structure, and relaxing or resizing it with learned potentials"}, "values": {"plasma_frequency_eV": 1.45, "rms_fermi_velocity_1e5_m_per_s": 1.73, "resistivity_times_mean_free_path_1e-16_ohm_m2": 44.2, "lowest_plasma_frequency_eV": 1.4, "highest_plasma_frequency_eV": 1.52, "resistivity_times_mean_free_path_along_best_axis_1e-16_ohm_m2": 39.0, "resistivity_times_mean_free_path_along_worst_axis_1e-16_ohm_m2": 51.1, "spin_polarisation_of_current_percent": 15}, "ground_state": {"method": "r²SCAN", "program": "dft", "energy_above_hull_meV_per_atom": 45, "magnetic_order": "ferromagnetic", "kind_of_order_is_decided_in_this_method": false}, "notes_on_the_results": {"notes": ["The plasma frequency is 1.52 eV along c, 1.43 along b and 1.40 along a, with a root mean square of 1.45.", "The resistivity times λ is 39.0 × 10⁻¹⁶ Ω m² along c, 44.1 along a and 51.1 along b, with a harmonic mean of 44.2.", "The mean plasma frequency is 1.10 eV for the majority spin and 0.94 eV for the minority spin, which add in squares. In these sums the two spins have 0.45 and 0.19 states per eV and atom, with root-mean-square velocities of 1.57 and 2.07 × 10⁵ m/s. With one relaxation time, the current's spin polarisation is 15%, in favour of the majority spin.", "The remaining notes are on the crystal's structure and ground state.", "The magnetic order is undecided, since the lowest states are too close to rank with confidence. DFT often gives a metal weak moments that the real one lacks, so this one's may not be real."]}, "run_times": {"this_property": ["r²SCAN single point with band energies, 8 runs (16 atoms, 245 k-points, spin-polarised): from 60 s (bands at 45 k-points) to 4.2 min (bands at 320 k-points) on 16 vCPUs, summing to 20 min.", "BoltzTraP2, band interpolation and Boltzmann transport, 4 runs (16 atoms, 18 bands): from 3 s (258 irreducible k-points) to 5 s (704 irreducible k-points) on 4 vCPUs (AMD EPYC), summing to 16 s.", "Together these used 5.3 vCPU-hours."]}}